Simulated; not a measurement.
{"formula": "K3PaSe8", "space_group": "I-42m", "property": "Bader charges", "method": {"name": "r²SCAN+rVV10, with Bader's analysis of the density", "program": "our DFT code", "known_error": "In our tests on over 100 crystals, our DFT code's and VASP's mean charges of an element differed by 0.01 e in the median, and by about 0.3 e at most, in perchlorates, where our DFT code's match a calculation with all the electrons."}, "notes": ["Sites are numbered by element in the order of the structure's list, and are given only where an element's atoms differ by 0.05 e or more.", "A Bader charge is not an oxidation state: in a salt it's usually smaller, and in an alloy it also counts how the atoms share the space.", "Our own script averages the atoms' charges, and gives any maximum of the density on a bond between two like atoms of a non-metal or metalloid to those atoms.", "The values leave out spin–orbit coupling.", "The remaining notes are on the crystal's structure and ground state.", "Few compounds of Pa have been made, so a missing competing phase is likelier than usual.", "The gap in r²SCAN+rVV10 is typically 20 to 30% too narrow, by our tests.", "With spin–orbit coupling a gap in r²SCAN+rVV10 is usually too narrow, so it needn't be nearer the real one than the gap without."], "structure": {"cell": {"a": 8.638, "c": 9.974}, "sites": [["K", "2a", 0, 0, 0], ["K", "4d", 0, 0.5, 0.25], ["Pa", "2b", 0, 0, 0.5], ["Se", "8i", 0.146, 0.146, 0.2804], ["Se", "8i", 0.2334, 0.2334, 0.4942]], "relaxed_in": "r²SCAN+rVV10", "starting_structure": "a guess, made by putting other elements into another crystal's structure, and relaxing or resizing it with learned potentials"}, "values": {"mean_charges_e": {"K": 0.84, "Pa": 2.12, "Se": -0.58}, "charges_of_unlike_sites_e": {"Se1": -0.61, "Se2": -0.55}, "mean_basin_volumes_Å3": {"K": 22.3, "Pa": 19.3, "Se": 35.6}}, "ground_state": {"method": "r²SCAN+rVV10", "program": "our DFT code", "energy_above_hull_meV_per_atom": 2, "magnetic_order": "none"}, "run_times": {"this_property": ["Our DFT code, r²SCAN+rVV10 single point with Bader charges (12 atoms, 5×5×5 k-mesh): 95 s on 4 vCPUs (Intel Xeon)."]}}